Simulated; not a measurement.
{"formula": "MgIr4Zn8", "space_group": "I4/mmm", "property": "Bader charges", "method": {"name": "r²SCAN, with Bader's analysis of the density", "program": "our DFT code", "known_error": "In our tests on over 100 crystals, our DFT code's and VASP's mean charges of an element differed by 0.01 e in the median, and by about 0.3 e at most, in perchlorates, where our DFT code's match a calculation with all the electrons."}, "notes": ["Sites are numbered by element in the order of the structure's list, and are given only where an element's atoms differ by 0.05 e or more.", "A Bader charge is not an oxidation state: in a salt it's usually smaller, and in an alloy it also counts how the atoms share the space.", "Our own script averages the atoms' charges, and gives any maximum of the density on a bond between two like atoms of a non-metal or metalloid to those atoms.", "Electrons between the atoms, as in an electride, count as an atom's unless the density has a maximum there.", "The values leave out spin–orbit coupling."], "structure": {"cell": {"a": 8.466, "c": 5.605}, "sites": [["Mg", "2a", 0, 0, 0], ["Ir", "8f", 0.25, 0.25, 0.25], ["Zn", "8i", 0.3126, 0, 0], ["Zn", "8j", 0.2653, 0.5, 0]], "relaxed_in": "r²SCAN", "starting_structure": "a guess, made by putting other elements into a known structure and scaling its cell"}, "values": {"mean_charges_e": {"Mg": 1.64, "Ir": -1.07, "Zn": 0.33}, "charges_of_unlike_sites_e": {"Zn1": 0.29, "Zn2": 0.37}, "mean_basin_volumes_Å3": {"Mg": 6.6, "Ir": 21.2, "Zn": 13.7}}, "ground_state": {"method": "r²SCAN", "program": "our DFT code", "energy_above_hull_meV_per_atom": 50, "magnetic_order": "none"}, "run_times": {"this_property": ["Our DFT code, r²SCAN single point with Bader charges (13 atoms, 500 k-points): 52 s on 4 vCPUs (AMD EPYC)."]}}